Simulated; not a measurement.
{"series": "Diffusion of Cl along the Σ13 (510)[001] symmetric tilt boundary of metals", "what_changes": "the host", "about": "These values are gathered from the members' own records, and the series may have further members that aren't given here. A pair of members is compared in the methods that have both. The methods disagree on it if two put it in opposite orders, each by more than any stated margin, and it's otherwise too close to tell if one is within that margin. Signs are counted likewise. A percentage is null where the mean size is within the margin. Agreement between methods doesn't show that they're right.", "quantities": [{"quantity": "activation energy in the easiest direction, in eV", "methods_and_checks": ["r²SCAN forms and saddles in the DFT code, from a learned potential's search, with the other methods as single points on those structures, scaled to their own lattices. They're at 0 K, with one defect in a small periodic cell. Each activation energy counts from the lowest state in its own cell, so a boundary that binds the mover can have a higher one than the crystal and still carry more. H, B, C, N and O were made to travel only as interstitials. This sort missed its lab check, of activation energies in metals. Differences between guests in one metal were off by 0.41 eV, or 148% of their measured size. Differences between metals' self-diffusion were off by 0.50 eV, or 54% of their measured size. Most guests' measurements are of the triple product, which includes segregation, and were compared with the route's top over the guest in the perfect crystal. The median of three of our higher-energy boundaries stood for a polycrystal. Each was taken in its easiest direction, though a real polycrystal needs the harder ones too."], "members": [{"member": "Cu (fcc)", "r²SCAN": 1.01, "PBEsol": 0.89, "RPBE": 0.93}, {"member": "Mo (bcc)", "r²SCAN": 1.31, "PBEsol": 1.25, "RPBE": 1.26}, {"member": "W (bcc)", "r²SCAN": 1.69, "PBEsol": 1.6, "RPBE": 1.62}], "agreement": {"margin": 0.05, "all methods": {"on_each_member's_sign": {"agree": 3, "disagree": 0}, "on_each_pair's_order": {"agree": 3, "disagree": 0}}, "PBEsol against r²SCAN": {"on_each_member's_sign": {"agree": 3, "disagree": 0}, "on_each_pair's_order": {"agree": 3, "disagree": 0}, "mean_difference": -0.09, "mean_absolute_difference_as_percent_of_the_mean_size": 6.7, "mean_absolute_difference_in_changes_between_members_as_percent_of_their_mean_size": 8.8}, "RPBE against r²SCAN": {"on_each_member's_sign": {"agree": 3, "disagree": 0}, "on_each_pair's_order": {"agree": 3, "disagree": 0}, "mean_difference": -0.0667, "mean_absolute_difference_as_percent_of_the_mean_size": 5.0, "mean_absolute_difference_in_changes_between_members_as_percent_of_their_mean_size": 4.4}}}, {"quantity": "segregation energy of the lowest state, in eV (negative where it's bound)", "methods_and_checks": ["r²SCAN forms and saddles in the DFT code, from a learned potential's search, with the other methods as single points on those structures, scaled to their own lattices. They're at 0 K, with one defect in a small periodic cell. Each activation energy counts from the lowest state in its own cell, so a boundary that binds the mover can have a higher one than the crystal and still carry more. H, B, C, N and O were made to travel only as interstitials. This sort missed its lab check, of activation energies in metals. Differences between guests in one metal were off by 0.41 eV, or 148% of their measured size. Differences between metals' self-diffusion were off by 0.50 eV, or 54% of their measured size. Most guests' measurements are of the triple product, which includes segregation, and were compared with the route's top over the guest in the perfect crystal. The median of three of our higher-energy boundaries stood for a polycrystal. Each was taken in its easiest direction, though a real polycrystal needs the harder ones too."], "members": [{"member": "Cu (fcc)", "r²SCAN": -1.7, "PBEsol": -1.44, "RPBE": -1.47}, {"member": "Mo (bcc)", "r²SCAN": -2.56, "PBEsol": -2.24, "RPBE": -2.27}, {"member": "W (bcc)", "r²SCAN": -3.36, "PBEsol": -2.9, "RPBE": -2.94}], "agreement": {"margin": 0.05, "all methods": {"on_each_member's_sign": {"agree": 3, "disagree": 0}, "on_each_pair's_order": {"agree": 3, "disagree": 0}}, "PBEsol against r²SCAN": {"on_each_member's_sign": {"agree": 3, "disagree": 0}, "on_each_pair's_order": {"agree": 3, "disagree": 0}, "mean_difference": 0.347, "mean_absolute_difference_as_percent_of_the_mean_size": 13.6, "mean_absolute_difference_in_changes_between_members_as_percent_of_their_mean_size": 12.0}, "RPBE against r²SCAN": {"on_each_member's_sign": {"agree": 3, "disagree": 0}, "on_each_pair's_order": {"agree": 3, "disagree": 0}, "mean_difference": 0.313, "mean_absolute_difference_as_percent_of_the_mean_size": 12.3, "mean_absolute_difference_in_changes_between_members_as_percent_of_their_mean_size": 11.4}}}, {"quantity": "activation energy in the easiest direction less the perfect crystal's, in eV", "methods_and_checks": ["r²SCAN forms and saddles in the DFT code, from a learned potential's search, with the other methods as single points on those structures, scaled to their own lattices. They're at 0 K, with one defect in a small periodic cell. Each activation energy counts from the lowest state in its own cell, so a boundary that binds the mover can have a higher one than the crystal and still carry more. H, B, C, N and O were made to travel only as interstitials. This sort missed its lab check, of activation energies in metals. Differences between guests in one metal were off by 0.41 eV, or 148% of their measured size. Differences between metals' self-diffusion were off by 0.50 eV, or 54% of their measured size. Most guests' measurements are of the triple product, which includes segregation, and were compared with the route's top over the guest in the perfect crystal. The median of three of our higher-energy boundaries stood for a polycrystal. Each was taken in its easiest direction, though a real polycrystal needs the harder ones too."], "members": [{"member": "Cu (fcc)", "r²SCAN": -0.43, "PBEsol": -0.7, "RPBE": -0.31}, {"member": "Mo (bcc)", "r²SCAN": -1.75, "PBEsol": -1.91, "RPBE": -1.73}, {"member": "W (bcc)", "r²SCAN": -2.29, "PBEsol": -2.42, "RPBE": -2.26}], "agreement": {"margin": 0.05, "all methods": {"on_each_member's_sign": {"agree": 3, "disagree": 0}, "on_each_pair's_order": {"agree": 3, "disagree": 0}}, "PBEsol against r²SCAN": {"on_each_member's_sign": {"agree": 3, "disagree": 0}, "on_each_pair's_order": {"agree": 3, "disagree": 0}, "mean_difference": -0.187, "mean_absolute_difference_as_percent_of_the_mean_size": 12.5, "mean_absolute_difference_in_changes_between_members_as_percent_of_their_mean_size": 7.5}, "RPBE against r²SCAN": {"on_each_member's_sign": {"agree": 3, "disagree": 0}, "on_each_pair's_order": {"agree": 3, "disagree": 0}, "mean_difference": 0.0567, "mean_absolute_difference_as_percent_of_the_mean_size": 3.8, "mean_absolute_difference_in_changes_between_members_as_percent_of_their_mean_size": 5.4}}}, {"quantity": "activation energy of that mover's dilute flux in the easiest direction less the perfect crystal's, in eV (with the segregation energy counted)", "methods_and_checks": ["r²SCAN forms and saddles in the DFT code, from a learned potential's search, with the other methods as single points on those structures, scaled to their own lattices. They're at 0 K, with one defect in a small periodic cell. Each activation energy counts from the lowest state in its own cell, so a boundary that binds the mover can have a higher one than the crystal and still carry more. H, B, C, N and O were made to travel only as interstitials. This sort missed its lab check, of activation energies in metals. Differences between guests in one metal were off by 0.41 eV, or 148% of their measured size. Differences between metals' self-diffusion were off by 0.50 eV, or 54% of their measured size. Most guests' measurements are of the triple product, which includes segregation, and were compared with the route's top over the guest in the perfect crystal. The median of three of our higher-energy boundaries stood for a polycrystal. Each was taken in its easiest direction, though a real polycrystal needs the harder ones too."], "members": [{"member": "Cu (fcc)", "r²SCAN": -2.13, "PBEsol": -2.15, "RPBE": -1.78}, {"member": "Mo (bcc)", "r²SCAN": -4.32, "PBEsol": -4.15, "RPBE": -4.0}, {"member": "W (bcc)", "r²SCAN": -5.65, "PBEsol": -5.32, "RPBE": -5.2}], "agreement": {"margin": 0.05, "all methods": {"on_each_member's_sign": {"agree": 3, "disagree": 0}, "on_each_pair's_order": {"agree": 3, "disagree": 0}}, "PBEsol against r²SCAN": {"on_each_member's_sign": {"agree": 3, "disagree": 0}, "on_each_pair's_order": {"agree": 3, "disagree": 0}, "mean_difference": 0.16, "mean_absolute_difference_as_percent_of_the_mean_size": 4.3, "mean_absolute_difference_in_changes_between_members_as_percent_of_their_mean_size": 9.9}, "RPBE against r²SCAN": {"on_each_member's_sign": {"agree": 3, "disagree": 0}, "on_each_pair's_order": {"agree": 3, "disagree": 0}, "mean_difference": 0.373, "mean_absolute_difference_as_percent_of_the_mean_size": 9.3, "mean_absolute_difference_in_changes_between_members_as_percent_of_their_mean_size": 3.7}}}]}